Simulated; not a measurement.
{"series": "Thermal ALD from Ir(cod)Cp and HCOOH", "what_changes": "the film or its face", "about": "These values are gathered from the members' own records, and the series may have further members that aren't given here. A pair of members is compared in the methods that have both. The methods disagree on it if two put it in opposite orders, each by more than any stated margin, and it's otherwise too close to tell if one is within that margin. Signs are counted likewise. A percentage is null where the mean size is within the margin. Agreement between methods doesn't show that they're right.", "quantities": [{"quantity": "the lowest temperature at which the film grows, limited or not, in K", "methods_and_checks": ["Our own mean-field simulations of thermal ALD on one face of the film, every 25 °C from 50 to 650 °C, with rate constants from plane-wave DFT: rev-vdW-DF2's structures and vibrations, and each functional's single points. Doses are 10 Pa of the precursor for 2 s and 100 Pa of each co-reactant for 10 s. optB88-vdW is close kin to rev-vdW-DF2, and RPBE has no dispersion, which can give a molecule a false barrier to landing. The model has only the film's own surface and buries free carbon only where a quantity says so, so it can miss the decomposition that ends a real window. It assumes that by-products never return, so that an uphill cycle can run, that a dose of Si or B limits itself, and that just one layer of a compound film can react in a cycle, and mixes freely. It also assumes that H and a co-reactant's own species don't crowd the precursor's, though in DFT's layers they do. Many windows rest on that, so a note gives rev-vdW-DF2's value with shared crowding where it differs. Each cycle has its own list of steps, whose choice can change a carbon-bearing precursor's growth hundreds of times, and decide whether there is any. A full layer can jam, since a step's products need their whole size in it, which can give a false lack of growth. Growth can be very sensitive to those sizes: making one residue 7% smaller cut one cycle's a hundredfold, and giving fragments that differ only in H their own sizes, in place of one, moved some onsets by over 200 K, in several functionals alike. Growth counts as the film's where it's near its composition, the precursor doesn't go on depositing with its residues, and no one foreign solid stays favoured, with over one atom a nm² of its foreign elements on the face, through all the doses (in unlimited growth, the precursor's) of the last cycle, or of most of the last ones where they swing. One usually is after some dose, so a real film may be impure. Growth doesn't count as self-limited where a longer dose of the precursor, or of a co-reactant with Al or Zn, was found to raise the deposit steeply, to several layers. All four functionals put every checked deposition from a halide, a carbonyl or RuO4 too far uphill, by about half of its enthalpy's mean size, so a lack of growth, or etching, may be false even where they agree. This model missed our pass mark against published processes (70% of each outcome right, and temperatures within 50 K, better than guessing their median and 75% in order). So did an earlier version, whose cases guided its changes. It ran at its own doses, on flat faces, and is fitted to no case, but wasn't built blind to any. Growth counted, self-limited or not, at any temperature that the paper tried, unless one foreign solid stayed favoured. The figures are rev-vdW-DF2's. Its new cases are too few for a pass. Of 6 processes that grew the metal, it grew it in 3, but all of those are just old cases with one more dose. In 6 that grew an oxide or a nitride, it grew no metal, but nothing else either. For 7 precursors, its temperatures of decomposition were a mean 219 K from the published ones (42% of the absolute temperature; +162 K with its sign), or 120 K (23%; +40 K) if their carbon can become graphite, against 85 K for guessing their median. Many of the published ones are only upper bounds, and one is disputed. On the old cases, which are no test of the changes, it grew the metal in 19 of the 24 that did (RPBE in 4, and rev-vdW-DF2 in 2 if every adsorbate crowds every other), and wrongly in 3 of the 11 that didn't. It was off by 78 K (16%; +58 K) in 18 lowest reported temperatures of growth, against 47 K for guessing, and by 267 K (50%; +255 K) in 8 of decomposition, or 126 K (24%; +37 K) with graphite, against 86 K. Temperatures outside 50 to 650 °C count as those ends, and without graphite 9 of the 15 precursors didn't decompose below 650 °C. Most of the processes that grew the metal burn the ligands of Ru, Rh or Ir, and none confirms the model's growth from a chloride, or of a silicide or an aluminide. The model also missed our pass mark on published processes for Co, Cu, Ni, Pt, W and four nitrides, with no silicide or aluminide among them. They were listed beforehand, but the model was then changed after runs on closely related cycles, and a few weren't calculated. In rev-vdW-DF2 it grew the metal in 13 of 15 that did (7 if every adsorbate crowds every other, and 4 in RPBE), though two of those were only a Cu precursor's own decomposition. The count stayed at 13 until more of nitrogen's steps were added, which made it 14, but that came after these results had been seen, so the gain is no test. It grew the metal in just 2 of 12 more that had been set aside as poorer tests. It grew a conducting nitride in 2 of 10 that did, and only from 450 °C. Of 28 that gave an oxide, another nitride or nothing, it wrongly grew the conductor in 11 (4 with that crowding), and nothing in 14. With O₂ or O₃ as the only co-reactant, all 12 processes of Co, Cu, Ni and W really gave oxides, but it gave the metal in 7. It was off by a mean 122 K (23% of the absolute temperature; +89 K with its sign) in 11 lowest reported temperatures of growth, most of all on the nitrides, against 79 K for guessing their median. In 11 temperatures of decomposition, many only bounds and none on Cu or Ni, it was off by 264 K (51%; +264 K), or 135 K (26%; +84 K) with graphite, against 66 K. Those figures count as 650 °C the 2 that didn't grow below that, and the 7 that didn't decompose (1 with graphite)."], "members": [{"member": "Ir(100)", "note": "With shared crowding, none. The cycles already deposit from 623 K in rev-vdW-DF2 (solid C), 648 K in r²SCAN+rVV10 (solid C) and 598 K in optB88-vdW (solid C), and only the favouring of that solid keeps this from counting. How much of it would form wasn't calculated. The precursor's carbon has no sink in the model's main runs, so any that stays shuts the face, and limits the growth by assumption. A lack of deposition by the precursor alone, or a window's upper end, is therefore no sign that it's stable. In the other limit, if its carbon can also become graphite with no barrier, which may be too easy, the precursor alone first goes on depositing at 300 °C in rev-vdW-DF2. Only bare C atoms and chains become graphite, so any other fragments can jam the face, and delay that by over 100 K. At 375 °C in r²SCAN+rVV10; 325 °C in optB88-vdW the cycles don't settle, but swing, and their mean is given. Such swings need the model's uniform layer, and may not be real.", "rev-vdW-DF2": 798.0, "r²SCAN+rVV10": 898.0, "optB88-vdW": 798.0, "RPBE": 898.0}, {"member": "Ir(111)", "note": "None up to 923 K in RPBE. With shared crowding, 723 K. The cycles already deposit from 773 K in r²SCAN+rVV10 (solid C), and only the favouring of that solid keeps this from counting. How much of it would form wasn't calculated. At 475 °C, in most or all of the last cycles, rev-vdW-DF2 favours solid C after Ir(cod)Cp, by 1.03 eV an atom. The model keeps such atoms on top, for another dose to remove, so a real film may be less pure, or that solid. The precursor's carbon has no sink in the model's main runs, so any that stays shuts the face, and limits the growth by assumption. A lack of deposition by the precursor alone, or a window's upper end, is therefore no sign that it's stable. In the other limit, if its carbon can also become graphite with no barrier, which may be too easy, the precursor alone first goes on depositing at 450 °C in rev-vdW-DF2. Only bare C atoms and chains become graphite, so any other fragments can jam the face, and delay that by over 100 K. At 475 °C in rev-vdW-DF2 the cycles don't settle, but swing, and their mean is given. Such swings need the model's uniform layer, and may not be real.", "rev-vdW-DF2": 748.0, "r²SCAN+rVV10": 798.0, "optB88-vdW": 773.0}, {"member": "Ir(211)", "note": "With shared crowding, 673 K. The cycles already deposit from 673 K in rev-vdW-DF2 (solid C), 723 K in r²SCAN+rVV10 (solid C), 698 K in optB88-vdW (solid C) and 548 K in RPBE (solid C), and only the favouring of that solid keeps this from counting. How much of it would form wasn't calculated. In the model all sites are alike, and each fragment and top has the best place that was found, so on this face every site can act as the step's edge, and the terraces have no paths of their own. As the precursor lands, a ligand already lets go of much of its hold on the metal, so its binding includes that, and its first barriers aren't those of the whole molecule. Whether a search finds such a form is partly chance, and can make similar precursors' binding differ by over 2 eV. The precursor's carbon has no sink in the model's main runs, so any that stays shuts the face, and limits the growth by assumption. A lack of deposition by the precursor alone, or a window's upper end, is therefore no sign that it's stable. In the other limit, if its carbon can also become graphite with no barrier, which may be too easy, the precursor alone first goes on depositing at 400 °C in rev-vdW-DF2. Only bare C atoms and chains become graphite, so any other fragments can jam the face, and delay that by over 100 K. At 375 to 400 °C in rev-vdW-DF2; 475 °C in r²SCAN+rVV10; 400 and 450 °C in optB88-vdW; 300 °C in RPBE the cycles don't settle, but swing, and their mean is given. Such swings need the model's uniform layer, and may not be real.", "rev-vdW-DF2": 723.0, "r²SCAN+rVV10": 748.0, "optB88-vdW": 723.0, "RPBE": 623.0}], "agreement": {"margin": 25.0, "all methods but RPBE": {"on_each_member's_sign": {"agree": 3, "disagree": 0}, "on_each_pair's_order": {"agree": 1, "disagree": 0, "too_close_to_tell": 2}}, "all methods": {"on_each_member's_sign": {"agree": 3, "disagree": 0}, "on_each_pair's_order": {"agree": 1, "disagree": 0, "too_close_to_tell": 2}}, "r²SCAN+rVV10 against rev-vdW-DF2": {"on_each_member's_sign": {"agree": 3, "disagree": 0}, "on_each_pair's_order": {"agree": 2, "disagree": 0, "too_close_to_tell": 1}, "mean_difference": 58.3, "mean_absolute_difference_as_percent_of_the_mean_size": 7.7, "mean_absolute_difference_in_changes_between_members_as_percent_of_their_mean_size": 100.0}, "optB88-vdW against rev-vdW-DF2": {"on_each_member's_sign": {"agree": 3, "disagree": 0}, "on_each_pair's_order": {"agree": 1, "disagree": 0, "too_close_to_tell": 2}, "mean_difference": 8.33, "mean_absolute_difference_as_percent_of_the_mean_size": 1.1, "mean_absolute_difference_in_changes_between_members_as_percent_of_their_mean_size": 33.3}, "RPBE against rev-vdW-DF2": {"on_each_member's_sign": {"agree": 2, "disagree": 0}, "on_each_pair's_order": {"agree": 1, "disagree": 0}, "mean_difference": 0.0, "mean_absolute_difference_as_percent_of_the_mean_size": 13.1, "mean_absolute_difference_in_changes_between_members_as_percent_of_their_mean_size": 266.7}}}, {"quantity": "the lowest temperature at which one dose of the precursor by itself leaves a C atom a nm² in broken ligands, in K", "methods_and_checks": ["Our own mean-field simulations of thermal ALD on one face of the film, every 25 °C from 50 to 650 °C, with rate constants from plane-wave DFT: rev-vdW-DF2's structures and vibrations, and each functional's single points. Doses are 10 Pa of the precursor for 2 s and 100 Pa of each co-reactant for 10 s. optB88-vdW is close kin to rev-vdW-DF2, and RPBE has no dispersion, which can give a molecule a false barrier to landing. The model has only the film's own surface and buries free carbon only where a quantity says so, so it can miss the decomposition that ends a real window. It assumes that by-products never return, so that an uphill cycle can run, that a dose of Si or B limits itself, and that just one layer of a compound film can react in a cycle, and mixes freely. It also assumes that H and a co-reactant's own species don't crowd the precursor's, though in DFT's layers they do. Many windows rest on that, so a note gives rev-vdW-DF2's value with shared crowding where it differs. Each cycle has its own list of steps, whose choice can change a carbon-bearing precursor's growth hundreds of times, and decide whether there is any. A full layer can jam, since a step's products need their whole size in it, which can give a false lack of growth. Growth can be very sensitive to those sizes: making one residue 7% smaller cut one cycle's a hundredfold, and giving fragments that differ only in H their own sizes, in place of one, moved some onsets by over 200 K, in several functionals alike. Growth counts as the film's where it's near its composition, the precursor doesn't go on depositing with its residues, and no one foreign solid stays favoured, with over one atom a nm² of its foreign elements on the face, through all the doses (in unlimited growth, the precursor's) of the last cycle, or of most of the last ones where they swing. One usually is after some dose, so a real film may be impure. Growth doesn't count as self-limited where a longer dose of the precursor, or of a co-reactant with Al or Zn, was found to raise the deposit steeply, to several layers. All four functionals put every checked deposition from a halide, a carbonyl or RuO4 too far uphill, by about half of its enthalpy's mean size, so a lack of growth, or etching, may be false even where they agree. This model missed our pass mark against published processes (70% of each outcome right, and temperatures within 50 K, better than guessing their median and 75% in order). So did an earlier version, whose cases guided its changes. It ran at its own doses, on flat faces, and is fitted to no case, but wasn't built blind to any. Growth counted, self-limited or not, at any temperature that the paper tried, unless one foreign solid stayed favoured. The figures are rev-vdW-DF2's. Its new cases are too few for a pass. Of 6 processes that grew the metal, it grew it in 3, but all of those are just old cases with one more dose. In 6 that grew an oxide or a nitride, it grew no metal, but nothing else either. For 7 precursors, its temperatures of decomposition were a mean 219 K from the published ones (42% of the absolute temperature; +162 K with its sign), or 120 K (23%; +40 K) if their carbon can become graphite, against 85 K for guessing their median. Many of the published ones are only upper bounds, and one is disputed. On the old cases, which are no test of the changes, it grew the metal in 19 of the 24 that did (RPBE in 4, and rev-vdW-DF2 in 2 if every adsorbate crowds every other), and wrongly in 3 of the 11 that didn't. It was off by 78 K (16%; +58 K) in 18 lowest reported temperatures of growth, against 47 K for guessing, and by 267 K (50%; +255 K) in 8 of decomposition, or 126 K (24%; +37 K) with graphite, against 86 K. Temperatures outside 50 to 650 °C count as those ends, and without graphite 9 of the 15 precursors didn't decompose below 650 °C. Most of the processes that grew the metal burn the ligands of Ru, Rh or Ir, and none confirms the model's growth from a chloride, or of a silicide or an aluminide. The model also missed our pass mark on published processes for Co, Cu, Ni, Pt, W and four nitrides, with no silicide or aluminide among them. They were listed beforehand, but the model was then changed after runs on closely related cycles, and a few weren't calculated. In rev-vdW-DF2 it grew the metal in 13 of 15 that did (7 if every adsorbate crowds every other, and 4 in RPBE), though two of those were only a Cu precursor's own decomposition. The count stayed at 13 until more of nitrogen's steps were added, which made it 14, but that came after these results had been seen, so the gain is no test. It grew the metal in just 2 of 12 more that had been set aside as poorer tests. It grew a conducting nitride in 2 of 10 that did, and only from 450 °C. Of 28 that gave an oxide, another nitride or nothing, it wrongly grew the conductor in 11 (4 with that crowding), and nothing in 14. With O₂ or O₃ as the only co-reactant, all 12 processes of Co, Cu, Ni and W really gave oxides, but it gave the metal in 7. It was off by a mean 122 K (23% of the absolute temperature; +89 K with its sign) in 11 lowest reported temperatures of growth, most of all on the nitrides, against 79 K for guessing their median. In 11 temperatures of decomposition, many only bounds and none on Cu or Ni, it was off by 264 K (51%; +264 K), or 135 K (26%; +84 K) with graphite, against 66 K. Those figures count as 650 °C the 2 that didn't grow below that, and the 7 that didn't decompose (1 with graphite)."], "members": [{"member": "Ir(100)", "note": "Perhaps lower in rev-vdW-DF2, r²SCAN+rVV10 and optB88-vdW. The precursor's carbon has no sink in the model's main runs, so any that stays shuts the face, and limits the growth by assumption. A lack of deposition by the precursor alone, or a window's upper end, is therefore no sign that it's stable. In the other limit, if its carbon can also become graphite with no barrier, which may be too easy, the precursor alone first goes on depositing at 300 °C in rev-vdW-DF2. Only bare C atoms and chains become graphite, so any other fragments can jam the face, and delay that by over 100 K.", "rev-vdW-DF2": 323.0, "r²SCAN+rVV10": 323.0, "optB88-vdW": 323.0, "RPBE": 773.0}, {"member": "Ir(111)", "note": "None up to 923 K in RPBE. Perhaps lower in rev-vdW-DF2, r²SCAN+rVV10 and optB88-vdW. The precursor's carbon has no sink in the model's main runs, so any that stays shuts the face, and limits the growth by assumption. A lack of deposition by the precursor alone, or a window's upper end, is therefore no sign that it's stable. In the other limit, if its carbon can also become graphite with no barrier, which may be too easy, the precursor alone first goes on depositing at 450 °C in rev-vdW-DF2. Only bare C atoms and chains become graphite, so any other fragments can jam the face, and delay that by over 100 K.", "rev-vdW-DF2": 323.0, "r²SCAN+rVV10": 323.0, "optB88-vdW": 323.0}, {"member": "Ir(211)", "note": "Perhaps lower in rev-vdW-DF2, r²SCAN+rVV10, optB88-vdW and RPBE. In the model all sites are alike, and each fragment and top has the best place that was found, so on this face every site can act as the step's edge, and the terraces have no paths of their own. As the precursor lands, a ligand already lets go of much of its hold on the metal, so its binding includes that, and its first barriers aren't those of the whole molecule. Whether a search finds such a form is partly chance, and can make similar precursors' binding differ by over 2 eV. The precursor's carbon has no sink in the model's main runs, so any that stays shuts the face, and limits the growth by assumption. A lack of deposition by the precursor alone, or a window's upper end, is therefore no sign that it's stable. In the other limit, if its carbon can also become graphite with no barrier, which may be too easy, the precursor alone first goes on depositing at 400 °C in rev-vdW-DF2. Only bare C atoms and chains become graphite, so any other fragments can jam the face, and delay that by over 100 K.", "rev-vdW-DF2": 323.0, "r²SCAN+rVV10": 323.0, "optB88-vdW": 323.0, "RPBE": 323.0}], "agreement": {"margin": 25.0, "all methods but RPBE": {"on_each_member's_sign": {"agree": 3, "disagree": 0}, "on_each_pair's_order": {"agree": 0, "disagree": 0, "too_close_to_tell": 3}}, "all methods": {"on_each_member's_sign": {"agree": 3, "disagree": 0}, "on_each_pair's_order": {"agree": 0, "disagree": 0, "too_close_to_tell": 3}}, "r²SCAN+rVV10 against rev-vdW-DF2": {"on_each_member's_sign": {"agree": 3, "disagree": 0}, "on_each_pair's_order": {"agree": 0, "disagree": 0, "too_close_to_tell": 3}, "mean_difference": 0.0, "mean_absolute_difference_as_percent_of_the_mean_size": 0.0, "mean_absolute_difference_in_changes_between_members_as_percent_of_their_mean_size": null}, "optB88-vdW against rev-vdW-DF2": {"on_each_member's_sign": {"agree": 3, "disagree": 0}, "on_each_pair's_order": {"agree": 0, "disagree": 0, "too_close_to_tell": 3}, "mean_difference": 0.0, "mean_absolute_difference_as_percent_of_the_mean_size": 0.0, "mean_absolute_difference_in_changes_between_members_as_percent_of_their_mean_size": null}, "RPBE against rev-vdW-DF2": {"on_each_member's_sign": {"agree": 2, "disagree": 0}, "on_each_pair's_order": {"agree": 0, "disagree": 0, "too_close_to_tell": 1}, "mean_difference": 225.0, "mean_absolute_difference_as_percent_of_the_mean_size": 69.7, "mean_absolute_difference_in_changes_between_members_as_percent_of_their_mean_size": null}}}, {"quantity": "the lowest temperature at which the precursor by itself goes on depositing if its carbon can also become graphite with no barrier, in K", "methods_and_checks": ["Our own mean-field simulations of thermal ALD on one face of the film, every 25 °C from 50 to 650 °C, with rate constants from plane-wave DFT: rev-vdW-DF2's structures and vibrations, and each functional's single points. Doses are 10 Pa of the precursor for 2 s and 100 Pa of each co-reactant for 10 s. optB88-vdW is close kin to rev-vdW-DF2, and RPBE has no dispersion, which can give a molecule a false barrier to landing. The model has only the film's own surface and buries free carbon only where a quantity says so, so it can miss the decomposition that ends a real window. It assumes that by-products never return, so that an uphill cycle can run, that a dose of Si or B limits itself, and that just one layer of a compound film can react in a cycle, and mixes freely. It also assumes that H and a co-reactant's own species don't crowd the precursor's, though in DFT's layers they do. Many windows rest on that, so a note gives rev-vdW-DF2's value with shared crowding where it differs. Each cycle has its own list of steps, whose choice can change a carbon-bearing precursor's growth hundreds of times, and decide whether there is any. A full layer can jam, since a step's products need their whole size in it, which can give a false lack of growth. Growth can be very sensitive to those sizes: making one residue 7% smaller cut one cycle's a hundredfold, and giving fragments that differ only in H their own sizes, in place of one, moved some onsets by over 200 K, in several functionals alike. Growth counts as the film's where it's near its composition, the precursor doesn't go on depositing with its residues, and no one foreign solid stays favoured, with over one atom a nm² of its foreign elements on the face, through all the doses (in unlimited growth, the precursor's) of the last cycle, or of most of the last ones where they swing. One usually is after some dose, so a real film may be impure. Growth doesn't count as self-limited where a longer dose of the precursor, or of a co-reactant with Al or Zn, was found to raise the deposit steeply, to several layers. All four functionals put every checked deposition from a halide, a carbonyl or RuO4 too far uphill, by about half of its enthalpy's mean size, so a lack of growth, or etching, may be false even where they agree. This model missed our pass mark against published processes (70% of each outcome right, and temperatures within 50 K, better than guessing their median and 75% in order). So did an earlier version, whose cases guided its changes. It ran at its own doses, on flat faces, and is fitted to no case, but wasn't built blind to any. Growth counted, self-limited or not, at any temperature that the paper tried, unless one foreign solid stayed favoured. The figures are rev-vdW-DF2's. Its new cases are too few for a pass. Of 6 processes that grew the metal, it grew it in 3, but all of those are just old cases with one more dose. In 6 that grew an oxide or a nitride, it grew no metal, but nothing else either. For 7 precursors, its temperatures of decomposition were a mean 219 K from the published ones (42% of the absolute temperature; +162 K with its sign), or 120 K (23%; +40 K) if their carbon can become graphite, against 85 K for guessing their median. Many of the published ones are only upper bounds, and one is disputed. On the old cases, which are no test of the changes, it grew the metal in 19 of the 24 that did (RPBE in 4, and rev-vdW-DF2 in 2 if every adsorbate crowds every other), and wrongly in 3 of the 11 that didn't. It was off by 78 K (16%; +58 K) in 18 lowest reported temperatures of growth, against 47 K for guessing, and by 267 K (50%; +255 K) in 8 of decomposition, or 126 K (24%; +37 K) with graphite, against 86 K. Temperatures outside 50 to 650 °C count as those ends, and without graphite 9 of the 15 precursors didn't decompose below 650 °C. Most of the processes that grew the metal burn the ligands of Ru, Rh or Ir, and none confirms the model's growth from a chloride, or of a silicide or an aluminide. The model also missed our pass mark on published processes for Co, Cu, Ni, Pt, W and four nitrides, with no silicide or aluminide among them. They were listed beforehand, but the model was then changed after runs on closely related cycles, and a few weren't calculated. In rev-vdW-DF2 it grew the metal in 13 of 15 that did (7 if every adsorbate crowds every other, and 4 in RPBE), though two of those were only a Cu precursor's own decomposition. The count stayed at 13 until more of nitrogen's steps were added, which made it 14, but that came after these results had been seen, so the gain is no test. It grew the metal in just 2 of 12 more that had been set aside as poorer tests. It grew a conducting nitride in 2 of 10 that did, and only from 450 °C. Of 28 that gave an oxide, another nitride or nothing, it wrongly grew the conductor in 11 (4 with that crowding), and nothing in 14. With O₂ or O₃ as the only co-reactant, all 12 processes of Co, Cu, Ni and W really gave oxides, but it gave the metal in 7. It was off by a mean 122 K (23% of the absolute temperature; +89 K with its sign) in 11 lowest reported temperatures of growth, most of all on the nitrides, against 79 K for guessing their median. In 11 temperatures of decomposition, many only bounds and none on Cu or Ni, it was off by 264 K (51%; +264 K), or 135 K (26%; +84 K) with graphite, against 66 K. Those figures count as 650 °C the 2 that didn't grow below that, and the 7 that didn't decompose (1 with graphite)."], "members": [{"member": "Ir(100)", "note": "No temperature can be given in RPBE. The precursor's carbon has no sink in the model's main runs, so any that stays shuts the face, and limits the growth by assumption. A lack of deposition by the precursor alone, or a window's upper end, is therefore no sign that it's stable. In the other limit, if its carbon can also become graphite with no barrier, which may be too easy, the precursor alone first goes on depositing at 300 °C in rev-vdW-DF2. Only bare C atoms and chains become graphite, so any other fragments can jam the face, and delay that by over 100 K.", "rev-vdW-DF2": 573.0, "r²SCAN+rVV10": 573.0, "optB88-vdW": 598.0}, {"member": "Ir(111)", "note": "No temperature can be given in RPBE. With shared crowding, 698 K. The precursor's carbon has no sink in the model's main runs, so any that stays shuts the face, and limits the growth by assumption. A lack of deposition by the precursor alone, or a window's upper end, is therefore no sign that it's stable. In the other limit, if its carbon can also become graphite with no barrier, which may be too easy, the precursor alone first goes on depositing at 450 °C in rev-vdW-DF2. Only bare C atoms and chains become graphite, so any other fragments can jam the face, and delay that by over 100 K.", "rev-vdW-DF2": 723.0, "r²SCAN+rVV10": 773.0, "optB88-vdW": 748.0}, {"member": "Ir(211)", "note": "With shared crowding, 648 K. In the model all sites are alike, and each fragment and top has the best place that was found, so on this face every site can act as the step's edge, and the terraces have no paths of their own. As the precursor lands, a ligand already lets go of much of its hold on the metal, so its binding includes that, and its first barriers aren't those of the whole molecule. Whether a search finds such a form is partly chance, and can make similar precursors' binding differ by over 2 eV. The precursor's carbon has no sink in the model's main runs, so any that stays shuts the face, and limits the growth by assumption. A lack of deposition by the precursor alone, or a window's upper end, is therefore no sign that it's stable. In the other limit, if its carbon can also become graphite with no barrier, which may be too easy, the precursor alone first goes on depositing at 400 °C in rev-vdW-DF2. Only bare C atoms and chains become graphite, so any other fragments can jam the face, and delay that by over 100 K.", "rev-vdW-DF2": 673.0, "r²SCAN+rVV10": 673.0, "optB88-vdW": 673.0, "RPBE": 573.0}], "agreement": {"margin": 25.0, "all methods but RPBE": {"on_each_member's_sign": {"agree": 3, "disagree": 0}, "on_each_pair's_order": {"agree": 3, "disagree": 0}}, "all methods": {"on_each_member's_sign": {"agree": 3, "disagree": 0}, "on_each_pair's_order": {"agree": 3, "disagree": 0}}, "r²SCAN+rVV10 against rev-vdW-DF2": {"on_each_member's_sign": {"agree": 3, "disagree": 0}, "on_each_pair's_order": {"agree": 3, "disagree": 0}, "mean_difference": 16.7, "mean_absolute_difference_as_percent_of_the_mean_size": 2.5, "mean_absolute_difference_in_changes_between_members_as_percent_of_their_mean_size": 33.3}, "optB88-vdW against rev-vdW-DF2": {"on_each_member's_sign": {"agree": 3, "disagree": 0}, "on_each_pair's_order": {"agree": 3, "disagree": 0}, "mean_difference": 16.7, "mean_absolute_difference_as_percent_of_the_mean_size": 2.5, "mean_absolute_difference_in_changes_between_members_as_percent_of_their_mean_size": 16.7}}}, {"quantity": "the width of the film's window of self-limited growth up to 400 °C, in K (25 for each temperature in it)", "methods_and_checks": ["Our own mean-field simulations of thermal ALD on one face of the film, every 25 °C from 50 to 650 °C, with rate constants from plane-wave DFT: rev-vdW-DF2's structures and vibrations, and each functional's single points. Doses are 10 Pa of the precursor for 2 s and 100 Pa of each co-reactant for 10 s. optB88-vdW is close kin to rev-vdW-DF2, and RPBE has no dispersion, which can give a molecule a false barrier to landing. The model has only the film's own surface and buries free carbon only where a quantity says so, so it can miss the decomposition that ends a real window. It assumes that by-products never return, so that an uphill cycle can run, that a dose of Si or B limits itself, and that just one layer of a compound film can react in a cycle, and mixes freely. It also assumes that H and a co-reactant's own species don't crowd the precursor's, though in DFT's layers they do. Many windows rest on that, so a note gives rev-vdW-DF2's value with shared crowding where it differs. Each cycle has its own list of steps, whose choice can change a carbon-bearing precursor's growth hundreds of times, and decide whether there is any. A full layer can jam, since a step's products need their whole size in it, which can give a false lack of growth. Growth can be very sensitive to those sizes: making one residue 7% smaller cut one cycle's a hundredfold, and giving fragments that differ only in H their own sizes, in place of one, moved some onsets by over 200 K, in several functionals alike. Growth counts as the film's where it's near its composition, the precursor doesn't go on depositing with its residues, and no one foreign solid stays favoured, with over one atom a nm² of its foreign elements on the face, through all the doses (in unlimited growth, the precursor's) of the last cycle, or of most of the last ones where they swing. One usually is after some dose, so a real film may be impure. Growth doesn't count as self-limited where a longer dose of the precursor, or of a co-reactant with Al or Zn, was found to raise the deposit steeply, to several layers. All four functionals put every checked deposition from a halide, a carbonyl or RuO4 too far uphill, by about half of its enthalpy's mean size, so a lack of growth, or etching, may be false even where they agree. This model missed our pass mark against published processes (70% of each outcome right, and temperatures within 50 K, better than guessing their median and 75% in order). So did an earlier version, whose cases guided its changes. It ran at its own doses, on flat faces, and is fitted to no case, but wasn't built blind to any. Growth counted, self-limited or not, at any temperature that the paper tried, unless one foreign solid stayed favoured. The figures are rev-vdW-DF2's. Its new cases are too few for a pass. Of 6 processes that grew the metal, it grew it in 3, but all of those are just old cases with one more dose. In 6 that grew an oxide or a nitride, it grew no metal, but nothing else either. For 7 precursors, its temperatures of decomposition were a mean 219 K from the published ones (42% of the absolute temperature; +162 K with its sign), or 120 K (23%; +40 K) if their carbon can become graphite, against 85 K for guessing their median. Many of the published ones are only upper bounds, and one is disputed. On the old cases, which are no test of the changes, it grew the metal in 19 of the 24 that did (RPBE in 4, and rev-vdW-DF2 in 2 if every adsorbate crowds every other), and wrongly in 3 of the 11 that didn't. It was off by 78 K (16%; +58 K) in 18 lowest reported temperatures of growth, against 47 K for guessing, and by 267 K (50%; +255 K) in 8 of decomposition, or 126 K (24%; +37 K) with graphite, against 86 K. Temperatures outside 50 to 650 °C count as those ends, and without graphite 9 of the 15 precursors didn't decompose below 650 °C. Most of the processes that grew the metal burn the ligands of Ru, Rh or Ir, and none confirms the model's growth from a chloride, or of a silicide or an aluminide. The model also missed our pass mark on published processes for Co, Cu, Ni, Pt, W and four nitrides, with no silicide or aluminide among them. They were listed beforehand, but the model was then changed after runs on closely related cycles, and a few weren't calculated. In rev-vdW-DF2 it grew the metal in 13 of 15 that did (7 if every adsorbate crowds every other, and 4 in RPBE), though two of those were only a Cu precursor's own decomposition. The count stayed at 13 until more of nitrogen's steps were added, which made it 14, but that came after these results had been seen, so the gain is no test. It grew the metal in just 2 of 12 more that had been set aside as poorer tests. It grew a conducting nitride in 2 of 10 that did, and only from 450 °C. Of 28 that gave an oxide, another nitride or nothing, it wrongly grew the conductor in 11 (4 with that crowding), and nothing in 14. With O₂ or O₃ as the only co-reactant, all 12 processes of Co, Cu, Ni and W really gave oxides, but it gave the metal in 7. It was off by a mean 122 K (23% of the absolute temperature; +89 K with its sign) in 11 lowest reported temperatures of growth, most of all on the nitrides, against 79 K for guessing their median. In 11 temperatures of decomposition, many only bounds and none on Cu or Ni, it was off by 264 K (51%; +264 K), or 135 K (26%; +84 K) with graphite, against 66 K. Those figures count as 650 °C the 2 that didn't grow below that, and the 7 that didn't decompose (1 with graphite)."], "members": [{"member": "Ir(100)", "note": "The precursor's carbon has no sink in the model's main runs, so any that stays shuts the face, and limits the growth by assumption. A lack of deposition by the precursor alone, or a window's upper end, is therefore no sign that it's stable. In the other limit, if its carbon can also become graphite with no barrier, which may be too easy, the precursor alone first goes on depositing at 300 °C in rev-vdW-DF2. Only bare C atoms and chains become graphite, so any other fragments can jam the face, and delay that by over 100 K. At 375 °C in r²SCAN+rVV10; 325 °C in optB88-vdW the cycles don't settle, but swing, and their mean is given. Such swings need the model's uniform layer, and may not be real.", "rev-vdW-DF2": 0.0, "r²SCAN+rVV10": 0.0, "optB88-vdW": 0.0, "RPBE": 0.0}, {"member": "Ir(111)", "note": "The precursor's carbon has no sink in the model's main runs, so any that stays shuts the face, and limits the growth by assumption. A lack of deposition by the precursor alone, or a window's upper end, is therefore no sign that it's stable. In the other limit, if its carbon can also become graphite with no barrier, which may be too easy, the precursor alone first goes on depositing at 450 °C in rev-vdW-DF2. Only bare C atoms and chains become graphite, so any other fragments can jam the face, and delay that by over 100 K. At 475 °C in rev-vdW-DF2 the cycles don't settle, but swing, and their mean is given. Such swings need the model's uniform layer, and may not be real.", "rev-vdW-DF2": 0.0, "r²SCAN+rVV10": 0.0, "optB88-vdW": 0.0, "RPBE": 0.0}, {"member": "Ir(211)", "note": "With shared crowding, 25 K. In the model all sites are alike, and each fragment and top has the best place that was found, so on this face every site can act as the step's edge, and the terraces have no paths of their own. As the precursor lands, a ligand already lets go of much of its hold on the metal, so its binding includes that, and its first barriers aren't those of the whole molecule. Whether a search finds such a form is partly chance, and can make similar precursors' binding differ by over 2 eV. The precursor's carbon has no sink in the model's main runs, so any that stays shuts the face, and limits the growth by assumption. A lack of deposition by the precursor alone, or a window's upper end, is therefore no sign that it's stable. In the other limit, if its carbon can also become graphite with no barrier, which may be too easy, the precursor alone first goes on depositing at 400 °C in rev-vdW-DF2. Only bare C atoms and chains become graphite, so any other fragments can jam the face, and delay that by over 100 K. At 375 to 400 °C in rev-vdW-DF2; 475 °C in r²SCAN+rVV10; 400 and 450 °C in optB88-vdW; 300 °C in RPBE the cycles don't settle, but swing, and their mean is given. Such swings need the model's uniform layer, and may not be real.", "rev-vdW-DF2": 0.0, "r²SCAN+rVV10": 0.0, "optB88-vdW": 0.0, "RPBE": 75.0}], "agreement": {"margin": 25.0, "all methods but RPBE": {"on_each_member's_sign": {"agree": 0, "disagree": 0, "too_close_to_tell": 3}, "on_each_pair's_order": {"agree": 0, "disagree": 0, "too_close_to_tell": 3}}, "all methods": {"on_each_member's_sign": {"agree": 0, "disagree": 0, "too_close_to_tell": 3}, "on_each_pair's_order": {"agree": 0, "disagree": 0, "too_close_to_tell": 3}}, "r²SCAN+rVV10 against rev-vdW-DF2": {"on_each_member's_sign": {"agree": 0, "disagree": 0, "too_close_to_tell": 3}, "on_each_pair's_order": {"agree": 0, "disagree": 0, "too_close_to_tell": 3}, "mean_difference": 0.0, "mean_absolute_difference_as_percent_of_the_mean_size": null, "mean_absolute_difference_in_changes_between_members_as_percent_of_their_mean_size": null}, "optB88-vdW against rev-vdW-DF2": {"on_each_member's_sign": {"agree": 0, "disagree": 0, "too_close_to_tell": 3}, "on_each_pair's_order": {"agree": 0, "disagree": 0, "too_close_to_tell": 3}, "mean_difference": 0.0, "mean_absolute_difference_as_percent_of_the_mean_size": null, "mean_absolute_difference_in_changes_between_members_as_percent_of_their_mean_size": null}, "RPBE against rev-vdW-DF2": {"on_each_member's_sign": {"agree": 0, "disagree": 0, "too_close_to_tell": 3}, "on_each_pair's_order": {"agree": 0, "disagree": 0, "too_close_to_tell": 3}, "mean_difference": 25.0, "mean_absolute_difference_as_percent_of_the_mean_size": null, "mean_absolute_difference_in_changes_between_members_as_percent_of_their_mean_size": null}}}]}